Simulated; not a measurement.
{"material": "P4₂/mnm V₈N(100) on P4/nmm NdOCl(001)", "family": "metals on semiconductors and insulators", "design": {"substrate": "NdOCl", "film": "V8N", "fit": 1}, "method": "One abrupt interface between two stoichiometric slabs in vacuum, at 0 K, with the film strained to the substrate. Indices are on the axes of each space group's standard setting. Each crystal was relaxed beforehand in r²SCAN+rVV10 in VASP. The learned potential PET-MAD ranked its faces and endings, and with D3 chose the arrangement, and but for magnetic metals and some other magnets set the film's thinning and inner displacements and each slab's far face, which DFT holds as they are. r²SCAN+rVV10 in our DFT code (PAW, 480 eV, dipole correction) relaxed up to 6 Å on each side of the interface, and the same atoms of each slab alone, for up to three pairs of endings. The values are those of the pair with the highest work of separation less the cost of its two cuts, which is the potential's less what the bare slabs gain in DFT. Band edges are those of the unstrained bulk crystals in HSE06, plus any spin–orbit shift from r²SCAN in VASP, lined up by the atoms' potentials in each slab's middle, and followed to the interface along any field there.", "check_against_measurements": {"summary": "The barriers were compared with published measurements on 249 pairs, whatever face was measured and with a pair's two barriers related by its measured gap, and were 0.45 eV off for electrons and 0.53 for holes (root mean square), with the largest misses on wide gaps. Their differences between two substrates under one metal beat predicting none, though for electrons only narrowly without the gaps of over 5 eV, but those between two metals on one substrate didn't: they were 0.44 eV off against 0.38, though 70% of those measured at 0.2 eV or more had the right sign. The works were compared with those of 62 pairs, mostly from liquid drops on ceramics or glass and then raised by 28% (the median by which the solid metals' calculated surface energies exceed their liquids' measured surface tensions), and were 0.76 J/m² too high on average, most of all on nitrides, SiC and diamond, and their differences were worse than predicting none (1.04 against 0.54 J/m²). The dipole is unchecked. Where two metals' barriers were calculated to differ by 0.65 eV or more, the measured difference was typically a third of that, so a ranking of metals is the calculation's, and may not hold in real contacts. The 25 electron barriers that were calculated at 0.6 eV or less, with 1.5 eV or more for holes, were 0.5 eV too low on average. About a fifth of the library was added after this comparison: most of its magnets, ordered alloys and semimetals, every crystal of over 24 atoms, and those with Pr, Nd or a noble gas. Eleven electron barriers with those metals, seven of them Cr's, were then 0.77 eV off, or 0.43 without Cr on BN, which was 2.2 eV too low. Three more were stopped unfinished.", "properties": {"electron barrier": {"bar": "missed, with an error in a change of substrate of 0.63 eV, against a bar of 0.40 and 1.31 for predicting no change", "least_change_taken_as_resolved": "0.65 eV"}, "hole barrier": {"bar": "missed, with an error in a change of substrate of 0.80 eV, against a bar of 0.40 and 1.71 for predicting no change", "least_change_taken_as_resolved": "0.8 eV"}}, "failed": {"a barrier's change between two metals on one substrate": "an error of 0.44 eV, against a bar of 0.40 and 0.38 for predicting no change", "work of separation": "an error in a change of 1.04 J/m², against a bar of 0.45 and 0.54 for predicting no change"}}, "known_limit": "Against measurements of liquid metals on crystals with a gap, this method's works of separation did worse than predicting no change. They are those of ideal, clean faces, and can be many times the measured ones, above all on diamond, SiC and nitrides.", "warnings": ["The 4f electrons of Nd are held in the core, as for a trivalent atom, by pslibrary's PAW files with an added f projector that was set by agreement with VASP.", "In real NdOCl, 4f levels can lie inside this gap, which may then be narrower by half an eV or more, and neither code has them.", "Nothing tests how far the two crystals would react in time, or whether this interface could be grown. Other faces, endings or oxygen contents can give very different values."], "substrate": {"formula": "NdOCl", "space_group": "P4/nmm", "lattice_lengths_A": [4.031, 4.031, 6.765], "face": "(001)", "cells_in_the_ending": 1, "outer_planes_before_relaxing": "Cl, Nd at 1.3 Å, O₂ at 2.5 Å", "on_the_relaxed_bare_face": "each element's outermost atom lies at a depth of 0.0 Å for Cl, 1.4 Å for Nd and 2.6 Å for O", "hse06_gap_eV": 5.94, "r2scan_rvv10_gap_without_spin_orbit_coupling_eV": 5.06, "spin_orbit_coupling_included": true, "bare_ionisation_energy_eV": 8.0, "bare_electron_affinity_eV": 2.06}, "film": {"formula": "V8N", "space_group": "P4_2/mnm", "lattice_lengths_A": [8.673, 8.673, 2.954], "face": "(100)", "cells_in_the_ending": 1, "outer_planes_before_relaxing": "V₂, V₂ at 0.4 Å, N at 1.4 Å, V₃ at 2.4 Å", "on_the_relaxed_bare_face": "each element's outermost atom lies at a depth of 0.0 Å for V and 1.3 Å for N", "note": "The lattice lengths are the unstrained crystal's, and the bare levels the strained film's.", "bare_work_function_eV": 4.97}, "fit": "2 cells of V₈N(100) on 3 of NdOCl(001), with [001] along [110], in 48.8 Å² and 108 atoms; the film is strained by −1.4% and −3.5% in the plane and +2.8% along its normal", "values": {"electron_barrier_eV": 1.61, "hole_barrier_eV": 4.33, "work_of_separation_J_per_m2": 1.1, "shortest_distance_across_A": 2.41, "interface_dipole_eV": 1.3}, "standard_errors": {}, "definitions": {"electron_barrier_eV": "The substrate's conduction edge less the Fermi level.", "hole_barrier_eV": "The Fermi level less the substrate's valence edge.", "work_of_separation_J_per_m2": "The energy to part the interface into two relaxed slabs, with the film still strained.", "shortest_distance_across_A": "The shortest distance between an atom of the substrate and one of the film.", "interface_dipole_eV": "How far joining raises the film's levels against the substrate's, from where a common vacuum level puts them."}, "search": ["the learned potential PET-MAD, with D3's dispersion, relaxed 30 placings of 3 pairs of endings, and has a work of separation of 1.26 J/m² for this one", "NdOCl ends, before relaxing and in one cell of its face, in Cl, Nd at 1.3 Å, O₂ at 2.5 Å", "V₈N ends, before relaxing and in one cell of its face, in V₂, V₂ at 0.4 Å, N at 1.4 Å, V₃ at 2.4 Å", "the potential has no spin, and was given La in place of Nd"], "other_endings": ["in the same DFT with V₈N ending in V₂, N at 1.0 Å, V₃ at 2.0 Å, V at 2.4 Å (the cut goes through a plane of V₃, and leaves it partly filled, with V₂), which ranks 0.57 J/m² behind: electron barrier 1.51 eV, hole barrier 4.43 eV, dipole +0.55 eV and work of separation 0.73 J/m², with a bare work function of 4.12 eV for V₈N and V–Cl nearest across (its joined cell's furthest atom, of V, moved 0.32 Å)", "in the same DFT with V₈N ending in V₂, V₂ at 2.0 Å, V₂ at 2.2 Å (the cut goes through a plane of V₄, and leaves it partly filled, with V₂), which ranks 0.57 J/m² behind: electron barrier 1.63 eV, hole barrier 4.30 eV, dipole +0.31 eV and work of separation 0.71 J/m², with a bare work function of 4.01 eV for V₈N and V–Cl nearest across (its joined cell's furthest atom, of V, moved 0.41 Å)"], "bonding": "shortest distance across 2.41 Å (V–Cl, the film's atom first); contacts within 1.17 times their covalent radii and 0.7 Å of both atoms' shortest: V–Cl 18.5 per nm² at 2.41–2.63 Å, V–Nd 2.1 per nm² at 3.69 Å", "structure": {"cell_A": [[4.031, 4.031, 0.0], [-8.062, 4.031, 0.0], [0.0, 0.0, 46.08]], "symbols": "Cl Nd O O Nd Cl Cl Nd O O Nd Cl Cl Nd O O Nd Cl Cl Nd O O Nd Cl Cl Nd O O Nd Cl Cl Nd O O Nd Cl Cl Nd O O Nd Cl Cl Nd O O Nd Cl Cl Nd O O Nd Cl V V V V N V V V V V V V V N V V V V V V V V N V V V V V V V V N V V V V V V V V N V V V V V V V V N V V V V", "substrate_atoms": 54, "positions_from_the_learned_potential_A": [[-2.02, 4.03, 6.82], [-4.03, 6.05, 8.26], [-4.03, 4.03, 9.5], [-2.01, 6.05, 9.5], [-2.01, 4.03, 10.74], [-4.03, 6.05, 12.13], [-2.02, 4.03, 13.86], [-4.03, 6.05, 15.2], [-4.03, 4.03, 16.38], [-2.02, 6.05, 16.38], [-2.02, 4.03, 17.57], [-4.03, 6.05, 18.9], [-2.02, 4.03, 20.63], [-4.02, 6.04, 21.97], [-4.03, 4.03, 23.3], [-2.01, 6.05, 23.3], [-2.01, 4.03, 24.45], [-4.27, 6.29, 26.03], [-6.05, 4.03, 6.82], [0.0, 2.02, 8.26], [-8.06, 4.03, 9.5], [-6.04, 6.05, 9.5], [-6.04, 4.03, 10.74], [-0.0, 2.02, 12.13], [-6.05, 4.03, 13.86], [-0.0, 2.02, 15.2], [0.0, 0.0, 16.38], [2.02, 2.02, 16.38], [-6.05, 4.03, 17.57], [-0.0, 2.02, 18.9], [-6.05, 4.03, 20.63], [0.01, 2.01, 21.94], [-8.03, 4.03, 23.23], [-6.04, 6.02, 23.23], [-6.05, 4.03, 24.51], [-0.08, 2.1, 25.78], [2.02, 4.03, 6.82], [-4.03, 2.02, 8.26], [0.0, 4.03, 9.5], [-2.01, 2.02, 9.5], [2.02, 4.03, 10.74], [-0.0, 6.05, 12.13], [2.02, 4.03, 13.86], [-0.0, 6.05, 15.2], [-0.0, 4.03, 16.38], [-2.02, 2.02, 16.38], [2.02, 4.03, 17.57], [-0.0, 6.05, 18.9], [2.02, 4.03, 20.63], [-4.04, 2.03, 21.96], [-0.02, 4.03, 23.2], [-2.02, 2.03, 23.19], [2.02, 4.03, 24.36], [0.24, 5.81, 25.9], [-3.69, 3.69, 39.26], [-6.0, 3.98, 38.84], [1.61, 2.42, 38.78], [-0.9, 2.92, 38.63], [-0.73, 4.76, 37.92], [-4.4, 2.38, 36.83], [-4.93, 4.93, 36.77], [0.65, 1.37, 36.68], [0.23, 3.8, 36.47], [-5.78, 3.77, 34.76], [-3.39, 3.39, 34.54], [-0.92, 2.94, 34.43], [1.64, 2.38, 34.42], [-6.73, 4.72, 33.4], [-5.03, 5.03, 32.39], [-4.47, 2.46, 32.36], [0.01, 4.02, 32.26], [0.39, 1.63, 32.03], [-3.62, 3.62, 30.35], [-6.04, 4.02, 30.14], [1.56, 2.47, 30.0], [-0.98, 3.0, 29.96], [-0.64, 4.69, 28.91], [-4.51, 2.5, 28.08], [-4.97, 4.96, 27.96], [0.69, 1.33, 27.95], [0.26, 3.81, 27.5], [-1.68, 5.71, 39.26], [-3.98, 6.0, 38.84], [-0.41, 0.41, 38.78], [1.11, 4.93, 38.63], [-2.75, 2.74, 37.92], [-2.39, 4.4, 36.83], [-2.92, 6.95, 36.77], [2.66, 3.39, 36.68], [-1.79, 1.79, 36.47], [-3.77, 5.79, 34.76], [-1.37, 5.41, 34.54], [1.09, 4.95, 34.43], [-0.37, 0.37, 34.42], [-4.72, 6.73, 33.4], [-3.02, 7.05, 32.39], [-2.46, 4.47, 32.37], [-2.01, 2.01, 32.26], [2.4, 3.65, 32.03], [-1.6, 5.64, 30.35], [-4.03, 6.05, 30.12], [-0.46, 0.46, 30.0], [1.0, 5.04, 29.98], [-2.68, 2.66, 28.91], [-2.47, 4.48, 28.24], [-2.94, 6.99, 27.96], [2.59, 3.47, 27.92], [-1.79, 1.76, 27.5]], "relaxed_positions_A": [[-2.02, 4.03, 6.82], [-4.03, 6.05, 8.26], [-4.03, 4.03, 9.5], [-2.01, 6.05, 9.5], [-2.01, 4.03, 10.74], [-4.03, 6.05, 12.13], [-2.02, 4.03, 13.86], [-4.03, 6.05, 15.2], [-4.03, 4.03, 16.38], [-2.02, 6.05, 16.38], [-2.02, 4.03, 17.57], [-4.03, 6.05, 18.9], [-2.02, 4.03, 20.63], [-4.02, 6.04, 21.98], [-4.04, 4.03, 23.22], [-2.02, 6.05, 23.22], [-2.01, 4.02, 24.35], [-4.19, 6.21, 25.81], [-6.05, 4.03, 6.82], [0.0, 2.02, 8.26], [-8.06, 4.03, 9.5], [-6.04, 6.05, 9.5], [-6.04, 4.03, 10.74], [0.0, 2.02, 12.13], [-6.05, 4.03, 13.86], [0.0, 2.02, 15.2], [0.0, 0.0, 16.38], [2.02, 2.02, 16.38], [-6.05, 4.03, 17.57], [0.0, 2.02, 18.9], [-6.05, 4.03, 20.63], [0.0, 2.02, 21.94], [-8.04, 4.03, 23.14], [-6.04, 6.03, 23.14], [-6.05, 4.04, 24.38], [-0.1, 2.12, 25.55], [2.02, 4.03, 6.82], [-4.03, 2.02, 8.26], [0.0, 4.03, 9.5], [-2.01, 2.02, 9.5], [2.02, 4.03, 10.74], [0.0, 6.05, 12.13], [2.02, 4.03, 13.86], [0.0, 6.05, 15.2], [0.0, 4.03, 16.38], [-2.02, 2.02, 16.38], [2.02, 4.03, 17.57], [0.0, 6.05, 18.9], [2.02, 4.03, 20.63], [-4.05, 2.03, 21.97], [-0.02, 4.04, 23.1], [-2.02, 2.03, 23.1], [2.02, 4.03, 24.26], [0.24, 5.81, 25.7], [-3.67, 3.67, 39.07], [-5.98, 3.96, 38.65], [1.63, 2.4, 38.59], [-0.88, 2.9, 38.44], [-0.71, 4.74, 37.73], [-4.39, 2.36, 36.64], [-4.91, 4.91, 36.58], [0.66, 1.35, 36.49], [0.25, 3.78, 36.28], [-5.76, 3.75, 34.57], [-3.37, 3.37, 34.35], [-0.9, 2.91, 34.24], [1.66, 2.36, 34.23], [-6.72, 4.7, 33.21], [-5.01, 5.01, 32.21], [-4.46, 2.44, 32.17], [0.02, 4.01, 32.06], [0.41, 1.61, 31.84], [-3.62, 3.63, 30.14], [-6.04, 4.03, 29.94], [1.59, 2.44, 29.8], [-0.96, 2.98, 29.76], [-0.65, 4.7, 28.72], [-4.5, 2.49, 27.89], [-4.98, 4.93, 27.74], [0.67, 1.34, 27.7], [0.25, 3.78, 27.31], [-1.66, 5.68, 39.07], [-3.96, 5.97, 38.65], [-0.39, 0.38, 38.59], [1.13, 4.91, 38.44], [-2.73, 2.72, 37.73], [-2.37, 4.38, 36.64], [-2.9, 6.93, 36.58], [2.68, 3.36, 36.49], [-1.77, 1.76, 36.28], [-3.75, 5.76, 34.57], [-1.35, 5.38, 34.35], [1.11, 4.93, 34.24], [-0.35, 0.35, 34.23], [-4.7, 6.71, 33.21], [-3.0, 7.03, 32.21], [-2.43, 4.45, 32.18], [-1.99, 2.0, 32.06], [2.42, 3.63, 31.84], [-1.61, 5.65, 30.14], [-4.02, 6.04, 29.95], [-0.43, 0.42, 29.8], [1.04, 5.01, 29.75], [-2.68, 2.67, 28.72], [-2.44, 4.46, 27.99], [-2.92, 7.0, 27.74], [2.61, 3.43, 27.75], [-1.77, 1.76, 27.32]], "largest_force_eV_per_A": 0.023}, "run_times": ["structure search with the learned potential PET-MAD and D3 (108 atoms): 293 s on 16 vCPUs (AMD EPYC).", "r²SCAN+rVV10 potentials and edges of a bulk crystal in our DFT code (6 atoms): 5 s on 16 vCPUs (AMD EPYC).", "HSE06 band edges of a bulk crystal in our DFT code (6 atoms): 30 s on 16 vCPUs (Intel Xeon).", "r²SCAN+rVV10 relaxation of a slab in our DFT code, 7 runs (54 to 108 atoms): 70 to 1,370 s each on 16 vCPUs (AMD EPYC).", "r²SCAN+rVV10 single point of a slab in our DFT code, 7 runs (54 to 108 atoms): 35 to 345 s each on 16 vCPUs (AMD EPYC)."]}